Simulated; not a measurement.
{"formula": "CoTa2S5", "space_group": "Cmcm", "property": "altermagnetism and spin splitting", "method": {"name": "r²SCAN+rVV10", "program": "dft", "known_error": "Its classing of a given order agreed with a second analysis for all 137 antiferromagnets in our tests, so it is as sure as the calculated order and structure."}, "notes": ["The values leave out spin–orbit coupling.", "The remaining notes are on the crystal's structure and ground state.", "r²SCAN+rVV10 can give a metal moments that are too large, or that the real one lacks, and can choose the wrong order."], "caution": "The crystal's structure or ground state is in some doubt; see the notes after the results.", "values": {"is_altermagnet": false, "largest_spin_moment_within_a_sphere_μB": 1.39}, "structure": {"cell": {"a": 3.359, "b": 12.354, "c": 15.127}, "sites": [["Co", "4c", 0, 0.1943, 0.25], ["Ta", "8f", 0, 0.2797, 0.6078], ["S", "4c", 0, 0.8171, 0.25], ["S", "8f", 0, 0.0825, 0.1354], ["S", "8f", 0, 0.3505, 0.05]], "relaxed_in": "r²SCAN+rVV10", "starting_structure": "a guess, made by putting other elements into another crystal's structure, and relaxing or resizing it with learned potentials"}, "ground_state": {"method": "r²SCAN+rVV10", "program": "dft", "energy_above_hull_meV_per_atom": 38, "magnetic_order": "antiferromagnetic"}, "notes_on_the_results": {"notes": ["In the calculated order, spins are parallel out to 6.72 Å, and opposed in all of the Co–Co pairs at 7.87 Å and in none at 7.97 Å. The real crystal's pattern can be another.", "It isn't an altermagnet, since an inversion takes one spin's atoms to the other's, which makes the two spins' bands the same at every k-point. None of the orders that were searched is one.", "The remaining notes are on the crystal's structure and ground state.", "The ground state's bands, in r²SCAN+rVV10, touch or overlap only slightly, and that functional can close a real gap."]}}